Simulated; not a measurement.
{"property": "energy of slip along a plane", "host": "InP", "host_structure": "zinc-blende", "slip": "slip by 1/6[1 1 -2] on (1 1 1), in the glide set", "condition": "+2% of biaxial strain", "series": ["The slip by 1/6[1 1 -2] on (1 1 1), in the glide set in zinc-blende InP, by biaxial strain"], "definition": "It's the generalised stacking-fault energy: the excess over the perfect crystal, for each unit of area, as the crystal above a plane slips on that below. Its highest value is the unstable fault energy, and isn't a dislocation's Peierls barrier. On the straight path the atoms and the cell relax only along the normal. No atom relaxes along the vector, and the plane keeps its smallest cell, so a lower route may exist. The strain lies in the fault's plane, and the crystal is free along the normal.", "method": "r²SCAN, with plane waves and PAW, in a leaning periodic cell of 14 atoms with no vacuum, and one slip plane in its 24 Å. The learned potential PET-MAD mapped 99 shifts, up to 0.8 Å to either side of the straight path, in the unstrained neutral crystal. It found no route over 4% lower, and r²SCAN's top fell by under 2% when it was shaken and freed sideways. The plane waves faded out smoothly about a cutoff of 360 eV, with Gaussian smearing of 0.05 eV, and energies are taken to zero width. It was relaxed on 6×6×1 (generalised) k-points, and its energy is on 11×11×1 (generalised). The DFT code's search for lower electronic states ran on each final structure, and included magnetic ones. HSE06, PBEsol and LDA repeated the highest points and the end as single points on r²SCAN's structures, at 300, 300 and 300 eV. The structures were scaled by 0.995 for PBEsol and 0.987 for LDA, which brings the pure host to that functional's own volume. HSE06 took the coarser mesh, and its energies add r²SCAN's change from that to the finer one. There is no spin–orbit coupling, and no vibration or temperature. Neighbours are listed out to 3.12 Å, or to 1.22 times the nearest one's distance if that is more.", "known_errors": "The energy of slip hasn't been checked against measurements. Cells half as long again moved six curves' tops by 0.3% on average. A search on a wider grid, with about four times the points, found no lower unbroken path for any of 20 curves drawn at random. The effect of strain or of carriers hasn't been checked against measurements.", "geometry_r2SCAN": {"vector_in_the_printed_cells_ang": [2.13, 1.23, 0.0], "its_length_ang": 2.46, "gap_between_the_atomic_planes_ang": 0.81}, "straight_path": {"highest_energy_mJ_per_m2": {"r2SCAN": 1020, "HSE06": 1022, "PBEsol": 1025, "LDA": 1085}, "agreement": "The methods agree on the sign. They span 65, or 6% of their mean size.", "its_share_of_the_vector": 0.5, "steepest_slope_r2SCAN_GPa": 13.49, "curve_r2SCAN": {"share_of_the_vector": [0.1, 0.2, 0.3, 0.4, 0.5, 0.6, 0.7, 0.8, 0.9, 1.0], "energy_mJ_per_m2": [163, 483, 772, 956, 1020, 962, 784, 501, 187, 26.1], "restoring_stress_GPa": [11.54, 13.22, 9.86, 5.06, 0.12, -4.81, -9.61, -12.96, -11.33, 0.0], "expansion_along_the_normal_ang": [0.04, 0.13, 0.21, 0.26, 0.28, 0.26, 0.21, 0.14, 0.07, 0.02], "gap_on_the_mesh_eV": [1.24, 0.85, 0.58, 0.45, 0.41, 0.46, 0.6, 0.86, 1.21, 1.38], "shortest_distance_across_the_plane_ang": ["P–In 2.50", "P–In 2.45", "P–In 2.43", "P–In 2.42", "P–In 2.42", "P–In 2.42", "P–In 2.43", "P–In 2.45", "P–In 2.50", "P–In 2.59"]}, "at_the_highest_point_r2SCAN": {"on_the_coarser_mesh_mJ_per_m2": 1021, "nearest_inequivalent_atoms": [{"element": "P", "height_ang": -3.92, "neighbours_ang": "1 In at 2.554, 3 In at 2.591", "bader_charge_e": -0.96}, {"element": "In", "height_ang": -3.1, "neighbours_ang": "1 P at 2.528, 3 P at 2.591", "bader_charge_e": 1.0}, {"element": "P", "height_ang": -0.57, "neighbours_ang": "2 In at 2.420, 1 In at 2.528", "bader_charge_e": -0.99}, {"element": "In", "height_ang": 0.57, "neighbours_ang": "2 P at 2.420, 1 P at 2.537", "bader_charge_e": 0.94}, {"element": "P", "height_ang": 3.11, "neighbours_ang": "1 In at 2.537, 3 In at 2.591", "bader_charge_e": -0.97}, {"element": "In", "height_ang": 3.92, "neighbours_ang": "1 P at 2.555, 3 P at 2.591", "bader_charge_e": 0.98}], "cell_ang": [[4.26, 0.0, 0.0], [2.13, 3.69, 0.0], [-1.065, 1.845, 23.882]], "atoms_ang": ["In 2.130 1.230 0.268", "P 2.130 1.230 2.823", "In 4.260 2.460 3.640", "P 4.260 2.460 6.195", "In 2.130 3.690 7.008", "P 2.130 3.690 9.536", "In 3.195 1.845 10.685", "P 3.195 1.845 13.223", "In 1.065 3.075 14.036", "P 1.065 3.075 16.590", "In 3.195 4.304 17.408", "P 3.195 4.304 19.962", "In 3.195 1.845 20.779", "P 3.195 1.845 23.334"]}}, "energy_at_the_straight_path's_end_mJ_per_m2": {"r2SCAN": 26.1, "HSE06": 21.9, "PBEsol": 25.2, "LDA": 29.8}, "perfect_crystal_r2SCAN": {"space_group": "F-43m (216)", "unstrained_cell_to_which_the_indices_refer": {"a_ang": 5.907, "b_ang": 5.907, "c_ang": 5.907, "alpha": 90.0, "beta": 90.0, "gamma": 90.0}, "bulk_modulus_at_fixed_shape_and_sites_GPa": 68, "unstrained_gap_eV": 1.03, "stress_xx_yy_zz_GPa_tension_positive": [2.7, 2.7, 0.0], "atoms": [{"element": "In", "neighbours_ang": "1 P at 2.562, 3 P at 2.590", "bader_charge_e": 0.97}, {"element": "P", "neighbours_ang": "1 In at 2.562, 3 In at 2.590", "bader_charge_e": -0.97}]}, "run_times": ["r²SCAN relaxation of the perfect crystal, in the DFT code (2 atoms): 7 s on 8 vCPUs (AMD EPYC).", "a search of paths of slip on the learned potential PET-MAD (8 atoms): 17 s on 16 vCPUs (AMD EPYC).", "r²SCAN single points of the perfect crystal, in the DFT code (14 atoms): 36 s on 8 vCPUs (AMD EPYC).", "r²SCAN relaxations and single points along a slip, in the DFT code, 2 runs (14 atoms): 32 to 678 s each on 16 vCPUs (AMD EPYC, Intel Xeon).", "HSE06 single points on r²SCAN's structures, in the DFT code (14 atoms): 83 s on 16 vCPUs (AMD EPYC).", "PBEsol search for the perfect crystal's volume, in the DFT code (2 atoms): 4 s on 8 vCPUs (AMD EPYC).", "PBEsol single points on r²SCAN's structures, in the DFT code (14 atoms): 44 s on 16 vCPUs (AMD EPYC).", "LDA search for the perfect crystal's volume, in the DFT code (2 atoms): 4 s on 8 vCPUs (AMD EPYC).", "LDA single points on r²SCAN's structures, in the DFT code (14 atoms): 60 s on 16 vCPUs (Intel Xeon 6975P-C)."]}